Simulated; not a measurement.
{"reaction": "Ta(CH3)3Cl2 + N2H4 → Ta(NH2NH)(CH3)3Cl + HCl", "what": "Protolysis in the gas: the NH2NH of N2H4 takes the place of Cl on Ta, and that leaves with its H.", "about": "One reaction of two uncharged molecules in the gas. The first is a precursor for atomic layer or chemical vapour deposition, a fragment of one or the product of its earlier exchanges, and the other a co-reactant, etchant, by-product or radical that it may meet. Such reactions run where doses overlap, and are only analogues of those on a surface. The reaction was listed by rule, so the same pair may react faster in another way, and its molecules may never have been made. Each is taken as a monomer, though some, such as BH3 and many of Al's, dimerise. Formulas show which atoms are joined, and no multiple bonds.", "method": {"program": "PySCF 2.15.1, in Gaussian basis sets with density fitting. Elements beyond Kr have scalar-relativistic core potentials, and lighter ones no relativity.", "search": "The learned potential OrbMol-v2 searched each molecule's shapes, conformers and spins. It sought the path from random guesses with the bonds half made, and by drawing the free molecules together, and followed each saddle down on both sides. Isomers of one complex are taken to interconvert freely.", "structures": "The lowest few forms of each molecule and the lowest path's saddles were relaxed in ωB97X-D3(BJ), in def2-TZVP with def2-SVP on C and H. So were that path's intermediates, and the reactants' complex and the deepest one where the potential binds them by over 34 kJ/mol, in one whole spin. That functional also gave the harmonic vibrations (by finite differences), the dipoles, the Mayer bond orders and the Hirshfeld charges, whose free atoms are spherical, spin-restricted Hartree–Fock ones.", "energies": "Single points on those structures in def2-TZVPD, with no counterpoise correction. ωB97M-V is the main method, and each molecule has the spin that is lowest in it. Open shells are unrestricted, and so is a singlet saddle, pair's complex or molecule with a partly filled d shell, where ωB97X-D3(BJ) finds that lower. Those states were tested for stability only in that functional, from which the others start. The d⁰ molecules of Cr, Ru and Os were tested too, unless a doubt says otherwise, but are taken as open shells only where all four functionals prefer that by 8 kJ/mol or more, since exact exchange favours it. Other singlet molecules are restricted and untested. r²SCAN has no exact exchange, and usually puts barriers too low. Spin–orbit coupling is left out, but for the levels of free O, OH and halogen atoms, which are from separate first-order PBE0 runs in our DFT code.", "CCSD(T)": "On restricted Hartree–Fock orbitals with a frozen core, in def2-TZVPP, plus MP2's change on going to def2-QZVPP. It isn't extrapolated to a complete basis. Transition metals' outer s and p shells, and the d shells of Ga to Br and In to I, are correlated in these valence bases with no counterpoise correction, which overbinds their saddles and complexes (by up to 26 kJ/mol, or 39%, in a few tests in MP2).", "thermal_terms": "Ideal gases at 1 bar, of rigid rotors with unscaled harmonic vibrations, each in one conformer. The entropy of modes under about 100 cm⁻¹ is damped by Grimme's formula. All the methods share these terms.", "rates": "Transition-state theory from the free reactants over each saddle, with Eckart's tunnelling. That is in series with their meeting, as hard spheres 5 Å across, and with the products' parting, by detailed balance with such a meeting (or for a single product, with its falling apart at kT/h). They're forward rates, in the limit of high pressure, with any complex in a steady state. An error of 10 kJ/mol changes one eightfold at 300 °C. The shared entropies' error can be tenfold too, and isn't in the spread."}, "known_errors": ["Against measurements on small molecules, ωB97M-V missed three of our five marks. Its reaction enthalpies are off by 7 kJ/mol on average (8%) in 27 cases with no transition metal, which passed, and by 20 (24%) in 14 with one, which missed. Its 16 rates of abstraction are off threefold on average, which passed. Its 12 other rates are off twentyfold, and their changes between like cases by 106%, which missed. The worst are its only two of transition metals: Ti(NMe2)4 with NH3 is ten million times too slow, for no known reason, and Fe(CO)4 with H2, which changes spin, 20,000 times too fast. Its 20 activation energies are off by 7 kJ/mol (42%), which missed. In that order CCSD(T), which lacks that Ti case, is off by 6%, 16%, elevenfold, eightfold and 21%. Four more cases have no calculated rate. Nearly all the rates are of silanes and germanes, and none is of Mo, W, Ru, Rh or Ir, nor of an exchange between centres, a silylation, an addition to an oxo or a transfer of O.", "In 47 random cases with a rate, most of them small, a separate search from other random starts gave one over ten times higher in 1 (2%), by 300,000 times, and over ten times lower in 2.", "DFT refines only the potential's lowest saddle for a stage, unless that fails. "], "molecules": {"Ta(CH3)3Cl2": {"spin": "singlet", "reacting_bonds": ["Ta–Cl 2.33 Å, order 1.11"], "charges_e": ["Ta +0.68"], "dipole_D": 0.05, "symmetry_number": 6}, "N2H4": {"spin": "singlet", "reacting_bonds": ["H–N 1.02 Å, order 0.99"], "dipole_D": 2.04, "symmetry_number": 2}, "Ta(NH2NH)(CH3)3Cl": {"spin": "singlet", "reacting_bonds": ["Ta–N 1.97 Å, order 1.06; summed over that group's 2 donor atoms, 1.47"], "charges_e": ["Ta +0.64"], "dipole_D": 6.3, "symmetry_number": 1}, "HCl": {"spin": "singlet", "reacting_bonds": ["H–Cl 1.28 Å, order 0.99"], "dipole_D": 1.26, "symmetry_number": 1}}, "reaction_enthalpy_at_298_K_kJ_mol": {"ωB97M-V": 11.2, "PW6B95-D3(BJ)": 13.4, "PBE0-D3(BJ)": 15.8, "r²SCAN-D4": 15.3, "CCSD(T)": 2.7, "range": "13.1 kJ/mol, 112% of their mean size", "signs": "agree"}, "of_which_zero_point_kJ_mol": -7.5, "reaction_entropy_at_298_K_J_mol_K": -32.2, "ωB97M-V_reaction_free_energy_at_1_bar_kJ_mol": {"100 °C": 22.5, "200 °C": 24.4, "300 °C": 25.9, "400 °C": 27.2}, "paths": [{"whole_spin": "singlet", "tries": 166, "path": "The lowest found. A lower one may exist.", "stages": [{"no_saddle_in_DFT": "The potential has one between the reactants' complex and an intermediate. DFT converged no saddle from it.", "electronic_energy_of_the_potentials_saddle_over_the_free_reactants_kJ_mol": {"ωB97M-V": -9.8, "PW6B95-D3(BJ)": -10.0, "PBE0-D3(BJ)": -13.6, "r²SCAN-D4": -13.8, "range": "4.0 kJ/mol, 34% of their mean size", "signs": "agree"}}, {"saddle_between": "an intermediate that of the reacting bonds has only the old H–N and the new Ta–N and the products' complex, by descents on the potential, whose saddle is like this one", "imaginary_mode_cm-1": "422i", "enthalpy_over_the_free_reactants_at_298_K_kJ_mol": {"ωB97M-V": -3.2, "PW6B95-D3(BJ)": -2.0, "PBE0-D3(BJ)": -13.8, "r²SCAN-D4": -17.6, "CCSD(T)": -7.6, "range": "15.6 kJ/mol, 176% of their mean size", "signs": "too near zero to tell"}, "of_which_zero_point_kJ_mol": -5.4, "entropy_at_298_K_J_mol_K": -175.5, "parting": ["Ta–Cl 4.11 Å, order 0.05", "H–N 1.37 Å, order 0.32"], "forming": ["Ta–N 2.10 Å, order 0.71; summed over that group's 2 donor atoms, 1.21", "H–Cl 1.47 Å, order 0.67"], "charge_on_the_first_reactants_atoms_e": -0.27, "structure_Å": "Ta 0.00 0.00 0.00; C 1.92 -0.41 0.97; H 2.78 0.17 0.61; H 2.15 -1.48 0.81; H 1.83 -0.26 2.06; C -1.58 1.29 0.65; H -1.72 2.08 -0.12; H -2.51 0.71 0.71; H -1.39 1.78 1.62; C -0.54 -1.04 -1.80; H -1.35 -1.77 -1.62; H -0.87 -0.32 -2.58; H 0.33 -1.59 -2.20; Cl -0.56 3.05 -2.69; Cl -0.77 -1.79 1.28; N 1.06 1.96 -0.19; H 0.59 2.85 -0.37; H 1.96 2.08 0.26; N 1.07 1.18 -1.37; H 0.29 1.96 -2.18; H 2.00 1.08 -1.78"}], "lowest_complexes_found": [{"what": "the reactants' complex", "enthalpy_over_the_free_reactants_at_298_K_kJ_mol": {"ωB97M-V": -65.1, "PW6B95-D3(BJ)": -58.7, "PBE0-D3(BJ)": -54.2, "r²SCAN-D4": -52.9, "range": "12.2 kJ/mol, 21% of their mean size", "signs": "agree"}, "entropy_at_298_K_J_mol_K": -194.2, "parting": ["Ta–Cl 2.47 Å, order 0.78", "H–N 1.01 Å, order 0.94"], "forming": ["Ta–N 2.32 Å, order 0.38; summed over that group's 2 donor atoms, 0.75", "H–Cl 2.65 Å, order 0.02"], "charge_on_the_first_reactants_atoms_e": -0.42}]}], "rates": {"°C": [100, 200, 300, 400], "log10_rate_constant_cm3_per_molecule_and_s": {"ωB97M-V": [-15.1, -15.0, -14.8, -14.7], "PW6B95-D3(BJ)": [-15.3, -15.1, -15.0, -14.8], "PBE0-D3(BJ)": [-13.8, -13.8, -13.9, -13.9], "r²SCAN-D4": [-13.4, -13.4, -13.5, -13.6], "CCSD(T)": [-14.5, -14.5, -14.4, -14.4], "range": [1.9, 1.7, 1.5, 1.2]}, "ωB97M-V_log10_chance_per_collision": [-5.7, -5.6, -5.6, -5.5], "ωB97M-V_limited_at_300_°C_by": "a saddle", "ωB97M-V_tunnelling_factor_at_the_highest_saddle": [1.0, 1.0, 1.0, 1.0]}, "doubts": ["Some of these results are doubtful; see the notes after them."], "notes_on_the_results": {"doubts": ["A stage of the singlet path has no saddle in DFT, and its rate takes that stage to be no bottleneck."]}, "run_times": ["search over shapes, conformers and spins, with the learned potential OrbMol-v2, 4 runs (2 to 19 atoms): 10 to 114 s each on 4 vCPUs (AMD EPYC).", "ωB97X-D3(BJ) relaxations and vibrations, and single points in four functionals, in PySCF, 2 runs (15 to 19 atoms): 556 to 1,491 s each on 8 vCPUs (AMD EPYC).", "ωB97X-D3(BJ) relaxations and vibrations, and single points in four functionals, in PySCF, 2 runs (2 to 6 atoms): 8 to 35 s each on 4 vCPUs (AMD EPYC).", "search for a reaction's path, with the learned potential OrbMol-v2, 2 runs (21 atoms): 636 to 1,028 s each on 16 vCPUs (AMD EPYC, Intel Xeon).", "ωB97X-D3(BJ) saddle search and vibrations, and single points in four functionals, in PySCF, 2 runs (21 atoms): 1,973 to 8,701 s each on 8 vCPUs (AMD EPYC).", "ωB97X-D3(BJ) relaxation of a complex, its vibrations, and single points in four functionals, in PySCF, 2 runs (21 atoms): 1,898 to 2,275 s each on 8 vCPUs (AMD EPYC).", "CCSD(T) in a triple-zeta basis, and MP2 in that and a quadruple-zeta one, in PySCF, 2 runs (19 to 21 atoms): 4,298 to 8,175 s each on 32 vCPUs (AMD EPYC).", "CCSD(T) in a triple-zeta basis, and MP2 in that and a quadruple-zeta one, in PySCF (15 atoms): 2,307 s on 16 vCPUs (AMD EPYC).", "CCSD(T) in a triple-zeta basis, and MP2 in that and a quadruple-zeta one, in PySCF, 2 runs (2 to 6 atoms): 4 to 22 s each on 4 vCPUs (AMD EPYC)."]}